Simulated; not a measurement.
{"property": "local vibrational modes of a defect", "host": "α-Al₂O₃", "formula": "Al2O3", "defect": "Be on a site of Al", "symbol": "Be_Al", "charge": "0", "space_group_of_the_host": "R-3c", "series": ["Local modes of an atom on a site of Al in α-Al₂O₃", "Local modes of Be_Al in α-Al₂O₃, by charge", "Local modes of Be_Al(0) across hosts"], "method": "Every value is calculated by DFT, and not measured, in the plane-wave PAW program VASP 6.6.1, and is in the meta-GGA r²SCAN unless it's under another method's name. The cell has 80 sites, on the lattice of r²SCAN in our DFT code, with one mean-value k-point, a cutoff of 500 eV and the PAW files Al, Be and O_GW_new. Each run began with a rough one in PBEsol. The form and spin that it starts from were the lowest at this charge in HSE06, in a search of many sites, shapes and spins in our DFT code, on an earlier build, in which this charge is stable for some Fermi levels. That leaves out states whose carrier spreads into the host's bands. Such a search misses a lower form in about 4% of cases. r²SCAN relaxed that start, and moved the light atom (Be#1) by ±0.02 Å along three axes. The other force constants began as the perfect supercell's in r²SCAN, with guessed springs for new bonds. Those that a local mode needs were then calculated, by further moves along it, until at least 95% of it lay along calculated moves. That analysis is by our own code. To compare methods, the screened hybrid HSE06 and the GGAs PBEsol and RPBE were each set to relax the defect in that cell, and to move it there along the highest of those modes, up to three (only the highest of a degenerate set), allowing for a small change in their shape. All keep that one lattice. Each method's own would change its values. There is no dispersion term, spin–orbit coupling, temperature or zero-point expansion of the lattice.", "lab_check": "For modes of heavier atoms, r²SCAN passed a check against 45 measured lines in semiconductors, with none in an oxide. It found no mode for one. Its harmonic values of the rest were 2.0% off on average and 9% at worst, and its changes between defects in one host were 8% off, with the right sign in 269 of the 270 that were over 3%. HSE06 was about 2% off, and PBEsol and RPBE 3 to 4% too low. Over both H and heavier atoms, 45 isotope shifts were 4.6% off. Most of the measured lines were read in abstracts, reviews and tables, and no mode in a gap of the host's bands was among them.", "known_error": "In 95 defects in oxides, nitrides and other crystals with wide gaps, a cell of about twice this size changed local modes by 0.5% on average and 2.6% at most, but for one that relaxed otherwise. A 2×2×2 k-mesh changed those of about 120 defects by 0.2% on average and 3% at most. Harder PAW files at 950 eV changed 115 defects' modes by 0.5% on average and 7% at most. Moving every atom changed three defects' by at most 0.2%. A mode near a band's edge can count as local in one cell and not in another, and one can be missed if it's weakly localised, above all in a gap, or if it lies mostly on a displaced neighbour. Under 1,000 cm⁻¹ HSE06's values, which come from its forces, are now and then rough. ", "definitions": "A local mode here lies outside the perfect crystal's phonon bands (over 1% above their top, or in a gap and 2.5% clear of them), and has at least 30% of its kinetic energy on the light atoms and their neighbours. The defect's other atoms may have modes of their own, which are given apart, and only where they were calculated and lie over 2% above the bands. The point group is that of the atoms within about 3 Å of the defect, to 0.05 Å. Modes that it makes degenerate are given as one, at their mean, since the cell's shape and its k-points can split them, and can lower the point group too. Wavenumbers are harmonic unless they're called anharmonic, and are for each element's commonest isotope. Whether a mode shows in infrared absorption or Raman scattering isn't calculated. A light atom's force constants and own wavenumbers are with every other atom held, along its three principal axes, and aren't lines of a spectrum. Its quartiles are those of the wavenumbers among which its kinetic energy along that axis is shared once all atoms move. Inside the host's bands these are rough, since they rest mostly on the perfect crystal's force constants, and are no sharp lines. A small v is a vacancy.", "notes": ["In r²SCAN an empty level lies only 0.18 eV above a filled one of the same spin, which can soften its modes too much.", "PBEsol has no values, as its electrons didn't keep one state with a gap.", "RPBE has no values, as its electrons didn't keep one state with a gap."], "structure_in_r²SCAN": {"shape": "One Be lies 0.69 Å from a 6-fold site of Al, with 3 O at 1.59 to 1.61 Å.", "point_group": "C1, but within 0.15 Å of C3", "atoms_Å": {"Be#1": "0.000 0.000 0.000", "O#2": "-1.579 -0.105 0.196", "O#3": "0.730 1.421 0.167", "O#4": "0.915 -1.313 0.173", "O#5": "1.605 -0.032 -2.182"}, "largest_force_left_eV/Å": 0.007}, "electrons_in_r²SCAN": {"net_spin_μB": 1, "moments_in_the_atoms'_spheres_μB": {"O#5": 0.49}, "least_gap_within_one_spin_at_the_k_point_eV": 0.18, "energies_of_other_net_spins_above_it_unrelaxed_eV": {"3 μB": 7.92}}, "top_of_the_host's_phonon_bands_in_r²SCAN": "877 cm⁻¹, from the force constants of a perfect cell of 190 sites. Those lack the long-range field of the longest longitudinal optical waves, which may lie higher, or in a gap. Without that field a gap among the optical bands can also close, and a mode in it then isn't listed.", "local_modes": [{"r²SCAN_wavenumber_cm⁻¹": 899, "degeneracy": 1, "lies": "2% above the host's phonon bands, but so near them that the longest longitudinal optical waves, which the cell lacks, may reach it", "shares_of_its_kinetic_energy": {"Be#1": 0.51, "O#2": 0.13, "O#3": 0.04, "O#4": 0.03}, "moves_for_a_longest_of_1": {"Be#1": "0.99 0.12 -0.05", "O#2": "-0.38 -0.03 0.07", "O#3": "-0.17 -0.12 -0.04", "O#4": "-0.18 0.06 -0.01"}, "changes_of_bonds_with_those_moves": {"Be#1–O#2": 1.38, "Be#1–O#3": -0.74, "Be#1–O#4": -0.61}, "direction_of_Be#1's_move": "87° from the c axis", "isotopes_in_r²SCAN": [{"change": "¹⁸O in place of ¹⁶O at O#2", "wavenumber_cm⁻¹": 893, "shift_cm⁻¹": -6.0}], "by_method_cm⁻¹": {"r²SCAN": 899, "HSE06": 922}, "methods'_range_as_%_of_their_mean": 2.6}], "light_atoms_in_r²SCAN": [{"atom": "Be#1", "neighbours_Å": {"O#2": 1.595, "O#3": 1.606, "O#4": 1.61}, "principal_axes": [{"axis": "0.99 0.11 -0.06", "force_constant_eV/Å²": 19.4, "own_wavenumber_cm⁻¹": 765, "quartiles_cm⁻¹": [620, 900, 900]}, {"axis": "-0.11 0.99 0.00", "force_constant_eV/Å²": 17.7, "own_wavenumber_cm⁻¹": 731, "quartiles_cm⁻¹": [590, 770, 880]}, {"axis": "0.06 0.01 1.00", "force_constant_eV/Å²": 4.81, "own_wavenumber_cm⁻¹": 381, "quartiles_cm⁻¹": [280, 310, 410]}]}], "bonds_by_method_Å": {"mean from Be#1 to O#2, O#3 and O#4": {"r²SCAN": 1.604, "HSE06": 1.601}}, "host_crystal": {"primitive_cell_Å": ["-4.7596 0.0000 0.0000", "2.3798 -4.1219 0.0000", "-2.3798 1.3740 4.3321"], "supercell_matrices": {"80 sites": [[-2, -2, 0], [-2, 0, 0], [0, 0, -2]]}}, "run_times": ["r²SCAN relaxation, force constants and local modes, in VASP, in the small cell (80 atoms): 3,170 s on 16 vCPUs (AMD EPYC).", "HSE06 relaxation and displacements, in VASP, in the small cell (80 atoms): 1,294 s on 32 vCPUs (Intel Xeon).", "PBEsol relaxation and displacements, in VASP, in the small cell (80 atoms): 1,437 s on 16 vCPUs (AMD EPYC).", "RPBE relaxation and displacements, in VASP, in the small cell (80 atoms): 796 s on 16 vCPUs (AMD EPYC).", "r²SCAN single point at another spin, in VASP, in the small cell (80 atoms): 196 s on 16 vCPUs (AMD EPYC)."]}